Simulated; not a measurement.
{"formula": "ScMn3Pt12", "space_group": "P4/mmm", "property": "orbital make-up of the electronic states", "method": {"name": "r²SCAN, with Löwdin's projections of the states", "program": "our DFT code", "known_error": "In our tests on 61 crystals, our DFT code and VASP agreed within 0.05 eV on a centre and 1 point on a share nine times in ten, but another choice of orbitals often changes a share by 10 to 60% of itself, and typically moves a centre by 0.1 eV, or by 0.3 for an early metal's d and 0.7 for a metal's p."}, "notes": ["Our DFT code projects the states on free atoms' orbitals, made orthogonal by Löwdin's method, and our own script averages over energy, so counts and shares are approximate.", "A shell's centre is the mean energy of the middle 80% of its filled states, over all its element's atoms, and its marks are the means around their 10% and 90% points. Its count includes its share of the bonds, so a formally empty shell has one too.", "Energies are from the Fermi level, and states are counted down to −12 eV, or −17 for Sc 3d. A shell may have gaps between its marks, so its centre is a mean and needn't be a level. Weight in a distant band can pull a mark far out, and the centre too.", "Densities of states are of both spins, and are converged to about 5%, except beside narrow peaks and in dips. Those at the Fermi level are averaged over about 0.1 eV, so beside a steep edge they take in its tail.", "The rest of the states lies in shells that aren't named, such as most elements' outer s, or in no orbital, as between the atoms. Most metals' empty p shells aren't projected on, so their neighbours' counts and shares take in part of that weight.", "The d shell of Sc is wide enough to take in part of the neighbours' states, so its weight in the filled states and at the Fermi level can be too high.", "These states are calculated without spin–orbit coupling, which would split Pt 5d.", "The remaining notes are on the crystal's structure and ground state.", "r²SCAN can give a metal moments that are too large, or that the real one lacks, and can choose the wrong order."], "caution": "The crystal's structure or ground state is in some doubt; see the notes after the results.", "structure": {"cell": {"a": 3.928, "c": 15.709}, "sites": [["Sc", "1a", 0, 0, 0], ["Mn", "1b", 0, 0, 0.5], ["Mn", "2g", 0, 0, 0.2532], ["Pt", "1c", 0.5, 0.5, 0], ["Pt", "1d", 0.5, 0.5, 0.5], ["Pt", "2h", 0.5, 0.5, 0.252], ["Pt", "4i", 0, 0.5, 0.1282], ["Pt", "4i", 0, 0.5, 0.3763]], "relaxed_in": "r²SCAN", "starting_structure": "a guess, made by putting other elements into another crystal's structure, and relaxing or resizing it with learned potentials"}, "values": {"filled_shells": {"Sc 3d": {"electrons_per_atom": 1.9, "centre_eV": -3.18, "lower_mark_eV": -6.0, "upper_mark_eV": -0.7}, "Mn 3d": {"electrons_per_atom": 5.5, "centre_eV": -2.86, "lower_mark_eV": -5.2, "upper_mark_eV": -0.9}, "Pt 5d": {"electrons_per_atom": 9.0, "centre_eV": -3.45, "lower_mark_eV": -5.8, "upper_mark_eV": -1.0}}, "states_at_the_fermi_level_per_eV_per_atom": 0.75, "mean_states_per_eV_per_atom_in_ranges_from_the_fermi_level": {"−1.5 to 0 eV": 0.98, "−0.3 to 0 eV": 0.72, "0 to 0.3 eV": 0.66, "0 to 1.5 eV": 0.3}, "shares_at_the_fermi_level_percent": {"Pt 5d": 82, "Mn 3d": 5, "Sc 3d": 2, "the rest": 11}, "states_at_the_fermi_level_per_eV_per_atom_of_its_element": {"Sc 3d": 0.21, "Mn 3d": 0.2, "Pt 5d": 0.82}}, "ground_state": {"method": "r²SCAN", "program": "our DFT code", "energy_above_hull_meV_per_atom": 3, "magnetic_order": "ferromagnetic", "kind_of_order_is_decided_in_this_method": false}, "notes_on_the_results": {"notes": ["Within 1.5 eV of the Fermi level the density of states, per eV and atom and averaged over about 0.1 eV, is highest (1.39) at −0.85 eV. Within 1.5 eV of the Fermi level it is lowest (0.096) at +1.30 eV.", "The remaining notes are on the crystal's structure and ground state.", "The magnetic order is undecided, since the lowest states are too close to rank with confidence."]}, "run_times": {"this_property": ["Our DFT code, r²SCAN single point with density of states (16 atoms, 243 k-points, 1,445-point k-mesh for the density of states, spin-polarised): 2.2 min on 16 vCPUs (Intel Xeon)."]}}